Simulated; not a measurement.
{"film": "amorphous In–Ga–Zn oxide (In:Ga:Zn = 2:1:2)", "defect": "an oxygen vacancy", "series": "Oxygen vacancies in amorphous In–Ga–Zn oxide (In:Ga:Zn = 2:1:2), from site to site", "method": "Plane-wave PAW DFT in our DFT code, at the one k-point (¼, ¼, ¼) and at the film's own fixed lattice. r²SCAN found the structures, with the middle of a smooth cutoff at 330 eV in the searches and then at 540 eV. HSE06, DD-PBE0 and HISS are single points at those structures, at 510 eV. DD-PBE0 has 1/ε∞ = 0.265 of exact exchange, by the film's calculated ε∞, and HISS is a double range-separated hybrid. An even number of electrons was relaxed without spin, and then tested for a lower magnetic state in r²SCAN, but in the hybrids only at saddles with a narrow gap. \"HSE06, relaxed\" is no single point, but has each structure converged again in HSE06. At each charge DFT relaxed starting structures about the site, and for a full shell that stayed there a learned potential proposed more. The lowest form at the site was taken, which needn't be the lowest in the cell. Where hops were searched, it then settled, step by step, into any lower minimum that it reaches with its electrons kept, either over less than 0.2 eV or, if that minimum is no hop away, by a way no higher than its lowest hop. Values are for the settled form unless they say otherwise. A vacancy lies at that O site of the perfect film which is left over when all O are matched to those by the least movement, so it can move while trapped electrons stay on some of the same metals. An ionised one often settles at another site, and its main level then includes that move. Annealing, which wasn't done, would let an ionised one find lower sites and the glass close up further about it, and so raise its levels. A hop moves an O or H by over 1.5 Å to another site, or changes what an H is bonded to. It keeps any trapped electrons at every minimum and saddle on its way, and in r²SCAN has a barrier back of at least 0.15 eV. Its barrier is r²SCAN's highest saddle over the start, with no zero-point energy or correction for images. Where it has several, those within 0.1 eV of that one were tested too, and some lower ones, as where its prefactor is large. Its rate adds the waiting time over any of them that lengthens the wait by a quarter or more in some method. An untested one may still be the slowest. A rate is along that one way, and counts no time in any minimum but the start. A hop's end may fall further. A single hop may be undone, so these aren't the activation energies of diffusion. Climbing-image nudged elastic bands (NEBs) ran towards the likeliest neighbouring minima. A saddle was sought at each hump, and any that converged was relaxed down both sides, until saddles, or NEBs with no hump, joined the two ends, or a few rounds had run. The lowest hops found are given, with each sort of end in turn. Rates are from harmonic transition-state theory with quantum modes and no thermal expansion, times Skodje and Truhlar's tunnelling factor for a parabolic barrier. A prefactor is one saddle's rate divided by exp(−barrier/kT), so it includes the zero-point energy, which the barrier leaves out. Every method's rate has r²SCAN's prefactor, in which any other mode within 15 cm⁻¹ of zero counts as 15. The modes are the whole cell's, at the lower cutoff. Structures and charges are r²SCAN's. In, Ga and Zn count as bonded to O within 2.65, 2.35 and 2.5 Å, and to H within 2.45, 2.2 and 2.25. A bond to O is broken or made if it passes that by 0.15 Å on both sides. Coordinates are in Å from the O, the vacant site, the H or the middle of two H.", "film's_making": "The film is modelled by 7 cubic, periodic and stoichiometric cells of 161 atoms, with no surface and no hydrogen of their own. A learned potential cooled each from a melt, at 10 K/ps from 1,900 to 700 K, at no pressure. 1 more of this film's cells was dropped for beginning to crystallise. r²SCAN relaxed the cells to zero pressure, though a cube keeps a shear stress of about 1 GPa, and aged them: it put a vacancy (neutral, and +2) or a proton at each O, or a hydride beside each metal atom, relaxed, undid that and relaxed again, and kept any form that was over 0.04 eV lower with no O–O or metal–metal bond. A wider search can still find lower ones. A sputtered or ALD film isn't made so, and its structure may differ.", "known_errors": "At 34 sites r²SCAN's search was repeated with twice the effort and another seed. Of their 50 lowest barriers, 37 stayed within 0.05 eV. The rest moved by a median of 24%, and three several-fold, mostly as the defect began in another form. At the full cutoff and with opposite finite differences, 12 hops' r²SCAN prefactors moved by 0.08 of a decade (root mean square; 20%), but the harmonic approximation itself wasn't tested. Converged again in cells eight times as large, in r²SCAN at the lower cutoff, 61 barriers moved by 0.10 eV (root mean square; 12% of their mean), and most where the defect rearranges the film widely. Nine more had saddles whose filled level lay over r²SCAN's conduction edge or within 0.3 eV of it, and at least four of those ionised. Even with their electrons kept at the defect, the nine fell by 25% on average (17% in HSE06 at those structures), and two by over 75%. At the same structures, 31 r²SCAN barriers differed in VASP by 0.05 eV (root mean square; 6%). Against the RPA at the same structures, 36 barriers of defects with H were on average 12% lower in r²SCAN, and 7 to 8% in HSE06 and DD-PBE0, while HISS's scattered by 12%. For 24 of bare vacancies, the root mean square difference was 5% in HSE06 and DD-PBE0, 10% in r²SCAN and 14% in HISS. ", "lab_check": "We found no measured barrier or rate that is known to be this defect's, so these values are unchecked. Models of films' anneals and transistors' drift that were built on like calculations have missed their tests against measurements.", "cell": {"atoms": "In28 Ga14 Zn28 O91", "side_Å": 12.69, "film's_density_g/cm³": 6.03}, "site": "cell 7, site 159 (In2GaZn), an O that was chosen at random, apart from its cell's others", "charges": [{"charge": "+2", "start": {"vacant_O_site_in_the_perfect_film": {"its_metals_(and_how_many_O_each_has)": "Ga at 1.85 Å (4 O), Zn at 1.90 Å (4 O), In at 2.27 Å (6 O), In at 2.56 Å (6 O)", "Bader_charge_e": -1.32, "electron's_potential_energy_over_the_mean_at_O_eV": 0.18}}, "search": "24 relaxations at neighbouring places, 74 NEBs and 74 saddles", "hops": [{"hop": "the vacancy moves", "saddles_on_the_way": 1, "at_the_highest": "a rearrangement on the way", "film's_change": {"furthest_move": "Zn by 2.20 Å", "move_over_0.5_Å": "4 Zn, 11 O, 3 In and 1 Ga", "bonds_broken": "5 In–O, 2 Ga–O and 7 Zn–O", "bonds_made": "6 In–O, 1 Ga–O and 8 Zn–O"}, "saddle": {"its_unstable_mode_moves_most": "Zn", "moving_O's_metals": "Ga at 1.83 Å (4 O), Zn at 1.98 Å (4 O), In at 2.49 Å (6 O)", "atoms_within_3.5_Å_of_the_moving_O_xyz": "O 0.00 0.00 0.00; Ga 1.74 0.57 0.14; Zn -0.66 1.18 -1.44; In -1.30 -2.11 0.31; Zn 0.45 -0.94 2.29; O -1.66 -1.09 2.20; O 2.35 -0.01 1.81; O 2.63 -0.10 -1.40; O 0.03 -2.86 -1.28; O 0.03 0.56 -3.14; O 2.17 2.35 0.26; O -2.62 1.31 -1.43; O 0.23 -2.82 1.74; Zn 1.93 -2.24 -1.54", "imaginary_wavenumber_cm⁻¹": 31}, "end": {"metals_about_the_emptied_site": "In2Ga2"}, "end_over_the_start_eV": {"r²SCAN": -0.03, "HSE06": -0.21, "DD-PBE0": -0.25, "HISS": -0.49, "HSE06, relaxed": -0.21}, "barrier_eV": {"r²SCAN": 0.24, "HSE06": 0.2, "DD-PBE0": 0.19, "HISS": 0.15, "HSE06, relaxed": 0.19}, "barrier's_range_across_methods": {"eV": 0.09, "percent_of_their_mean": 49}, "zero-point_change_eV": 0.03, "rates": {"100 °C": {"prefactor_THz": 3.9, "log10_of_the_rate_per_second": {"r²SCAN": 9.3, "HSE06": 9.9, "DD-PBE0": 10.1, "HISS": 10.6, "HSE06, relaxed": 10.1}, "range_in_decades": 1.3}, "250 °C": {"prefactor_THz": 4.6, "log10_of_the_rate_per_second": {"r²SCAN": 10.3, "HSE06": 10.8, "DD-PBE0": 10.9, "HISS": 11.2, "HSE06, relaxed": 10.9}, "range_in_decades": 0.9}, "400 °C": {"prefactor_THz": 4.9, "log10_of_the_rate_per_second": {"r²SCAN": 10.9, "HSE06": 11.2, "DD-PBE0": 11.3, "HISS": 11.6, "HSE06, relaxed": 11.3}, "range_in_decades": 0.7}}}, {"hop": "the vacancy moves", "saddles_on_the_way": 3, "film's_change": {"furthest_move": "O by 1.65 Å", "move_over_0.5_Å": "6 O and 3 Zn", "bonds_broken": "3 In–O and 5 Zn–O", "bonds_made": "2 In–O, 1 Ga–O and 4 Zn–O"}, "saddle": {"its_unstable_mode_moves_most": "O", "moving_O's_metals": "Ga at 1.88 Å (4 O), In at 2.15 Å (5 O), In at 2.26 Å (5 O)", "atoms_within_3.5_Å_of_the_moving_O_xyz": "O 0.00 0.00 0.00; Ga -1.23 -1.25 0.66; In 0.84 1.71 -1.00; In 1.73 -0.65 1.30; Zn -1.64 1.51 1.30; O 2.50 0.64 -0.18; O -0.04 -1.61 2.11; Zn 0.15 -1.34 -2.52; O -2.76 -0.19 0.73; O -1.91 2.12 -0.62; O -1.57 -2.76 -0.32; O 1.97 -0.81 -2.65", "imaginary_wavenumber_cm⁻¹": 146}, "end": {"metals_about_the_emptied_site": "In2Zn2"}, "end_over_the_start_eV": {"r²SCAN": -0.11, "HSE06": -0.11, "DD-PBE0": -0.11, "HISS": -0.13}, "barrier_eV": {"r²SCAN": 0.54, "HSE06": 0.44, "DD-PBE0": 0.43, "HISS": 0.35, "HSE06, relaxed": 0.45}, "barrier's_range_across_methods": {"eV": 0.2, "percent_of_their_mean": 44}, "zero-point_change_eV": 0.04, "rates": {"100 °C": {"prefactor_THz": 1.1, "log10_of_the_rate_per_second": {"r²SCAN": 4.7, "HSE06": 6.0, "DD-PBE0": 6.2, "HISS": 7.4, "HSE06, relaxed": 6.0}, "range_in_decades": 2.7}, "250 °C": {"prefactor_THz": 1.4, "log10_of_the_rate_per_second": {"r²SCAN": 6.9, "HSE06": 7.9, "DD-PBE0": 8.0, "HISS": 8.8, "HSE06, relaxed": 7.8}, "range_in_decades": 1.9}, "400 °C": {"prefactor_THz": 1.5, "log10_of_the_rate_per_second": {"r²SCAN": 8.1, "HSE06": 8.9, "DD-PBE0": 8.9, "HISS": 9.6, "HSE06, relaxed": 8.8}, "range_in_decades": 1.5}}, "notes": ["At the end, relaxing in HSE06 led to another structure, with a move of 0.6 Å, so that has no value."]}, {"hop": "the vacancy moves", "saddles_on_the_way": 4, "at_the_highest": "a rearrangement on the way", "film's_change": {"furthest_move": "O by 1.67 Å", "move_over_0.5_Å": "9 O, 1 Ga, 4 Zn and 1 In", "bonds_broken": "3 In–O, 2 Ga–O and 3 Zn–O", "bonds_made": "2 In–O, 2 Ga–O and 4 Zn–O"}, "saddle": {"its_unstable_mode_moves_most": "O", "moving_O's_metals": "Zn at 1.94 Å (5 O), In at 2.08 Å (5 O), In at 2.14 Å (5 O)", "atoms_within_3.5_Å_of_the_moving_O_xyz": "O 0.00 0.00 0.00; Zn -1.63 0.83 0.64; In 0.73 1.18 -1.56; In 1.68 -1.15 0.65; Ga -1.51 -2.14 0.33; O 2.46 -0.02 -0.98; O -0.03 -2.27 1.46; O -2.08 1.48 -1.29; O -2.84 -0.89 0.14; Zn 0.57 2.41 2.03; O -2.02 -0.23 2.50; O 1.97 -0.66 2.64; O -1.51 2.70 1.34; In -0.10 -0.98 3.25; O 2.43 2.14 1.17", "imaginary_wavenumber_cm⁻¹": 110}, "end": {"metals_about_the_emptied_site": "In3Ga"}, "end_over_the_start_eV": {"r²SCAN": -0.18, "HSE06": -0.23, "DD-PBE0": -0.24, "HISS": -0.27, "HSE06, relaxed": -0.25}, "barrier_eV": {"r²SCAN": 0.69, "HSE06": 0.57, "DD-PBE0": 0.55, "HISS": 0.44, "HSE06, relaxed": 0.57}, "barrier's_range_across_methods": {"eV": 0.25, "percent_of_their_mean": 45}, "zero-point_change_eV": 0.05, "other_saddles_that_slow_it": [{"over_r²SCAN's_highest_eV": {"r²SCAN": -0.07, "HSE06": -0.01, "DD-PBE0": -0.01, "HISS": 0.07}, "imaginary_wavenumber_cm⁻¹": 143, "zero-point_change_eV": 0.02, "prefactor_THz": {"100 °C": 15.0, "250 °C": 17.0, "400 °C": 17.0}}], "rates": {"100 °C": {"prefactor_THz": 1.3, "log10_of_the_rate_per_second": {"r²SCAN": 2.8, "HSE06": 4.4, "DD-PBE0": 4.7, "HISS": 5.9, "HSE06, relaxed": 4.4}, "range_in_decades": 3.2}, "250 °C": {"prefactor_THz": 1.7, "log10_of_the_rate_per_second": {"r²SCAN": 5.6, "HSE06": 6.7, "DD-PBE0": 6.9, "HISS": 7.8, "HSE06, relaxed": 6.7}, "range_in_decades": 2.3}, "400 °C": {"prefactor_THz": 1.9, "log10_of_the_rate_per_second": {"r²SCAN": 7.1, "HSE06": 8.0, "DD-PBE0": 8.1, "HISS": 8.8, "HSE06, relaxed": 8.0}, "range_in_decades": 1.8}}, "notes": ["Its rates count the other saddle given too, while the barrier and the prefactor beside them are those of r²SCAN's highest alone. A height over it is from single points at both saddles, as the search left them, with spin tested only at a narrow gap. Relaxed HSE06 takes HSE06's."]}]}, {"charge": "0", "start": {"vacant_O_site_in_the_perfect_film": {"its_metals_(and_how_many_O_each_has)": "Ga at 1.85 Å (4 O), Zn at 1.90 Å (4 O), In at 2.27 Å (6 O), In at 2.56 Å (6 O)", "Bader_charge_e": -1.32, "electron's_potential_energy_over_the_mean_at_O_eV": 0.18}, "trapped_electrons": {"of_the_highest_filled_level": "Zn with 2 O has 21% (and gains 0.53 e), Ga with 3 O has 18% (and gains 0.67 e)", "closest_of_those_metals": "Zn–Ga at 2.49 Å, against 3.24 in the perfect film"}}, "search": "13 relaxations at neighbouring places, 14 NEBs and 18 saddles", "ionising": "It can give electrons to the conduction band. In r²SCAN the lowest such way found has its top 0.79 eV over the start. That is only an upper bound, and has no rate, since the band lies well over its true edge at this k-point. That way is lower than any hop that was found at this charge, so in r²SCAN it would probably ionise first.", "hops": [{"hop": "the vacancy moves", "saddles_on_the_way": 1, "film's_change": {"furthest_move": "O by 4.00 Å", "move_over_0.5_Å": "1 O, 3 In and 2 Zn", "bonds_broken": "4 In–O, 1 Ga–O and 1 Zn–O", "bonds_made": "2 In–O, 1 Ga–O and 5 Zn–O"}, "saddle": {"its_unstable_mode_moves_most": "O", "moving_O's_metals": "Zn at 2.09 Å (3 O), In at 2.11 Å (4 O), In at 2.14 Å (6 O), Ga at 2.24 Å (4 O)", "atoms_within_3.5_Å_of_the_moving_O_xyz": "O 0.00 0.00 0.00; Zn -0.09 1.26 -1.66; In 1.88 -0.65 0.70; In -1.08 -1.54 -1.02; Ga -1.70 1.23 0.77; O -2.62 -0.30 0.16; O -0.49 1.48 2.28; O -0.93 -0.15 -2.67; O 2.58 1.30 0.76; O 2.82 -0.77 -1.17; In 1.19 2.65 1.47; O 0.49 -2.73 -1.85", "imaginary_wavenumber_cm⁻¹": 147}, "end": {"trapped_electrons": {"of_the_highest_filled_level": "In with 3 O has 24% (and gains 0.74 e), In with 5 O has 13% (and gains 0.41 e)", "closest_of_those_metals": "In–In at 2.90 Å, against 3.55 in the perfect film"}, "metals_about_the_emptied_site": "In2Zn"}, "end_over_the_start_eV": {"r²SCAN": -0.61, "HSE06": -0.59, "DD-PBE0": -0.58, "HISS": -0.49, "HSE06, relaxed": -0.58}, "barrier_eV": {"r²SCAN": 1.49, "HSE06": 1.78, "DD-PBE0": 1.9, "HISS": 2.43}, "barrier's_range_across_methods": {"eV": 0.94, "percent_of_their_mean": 49}, "zero-point_change_eV": -0.09, "rates": {"100 °C": {"prefactor_THz": 1100.0, "log10_of_the_rate_per_second": {"DD-PBE0": -10.7}}, "250 °C": {"prefactor_THz": 790.0, "log10_of_the_rate_per_second": {"DD-PBE0": -3.5}}, "400 °C": {"prefactor_THz": 680.0, "log10_of_the_rate_per_second": {"DD-PBE0": 0.6}}}, "notes": ["At the saddle, in r²SCAN, HSE06 and HISS, the highest filled level lies over the conduction edge or within 0.3 eV of it, so in a larger cell the band may take its electrons.", "At the saddle, a run in relaxed HSE06 failed."]}]}], "note_on_the_runs": "A run of rough relaxations has up to four, with the time of all and the steps of the longest.", "run_times": ["rough r²SCAN relaxations of a search, in our DFT code, 11 runs (160 atoms): 69 to 550 s each on 8 vCPUs (AMD EPYC).", "rough r²SCAN bands, with their saddles and descents, in our DFT code, 88 runs (160 atoms): 66 to 1,463 s each on 8 vCPUs (AMD EPYC, Intel Xeon).", "r²SCAN saddle search and single point, in our DFT code, 5 runs (160 atoms): 175 to 612 s each on 8 vCPUs (AMD EPYC).", "single points in HSE06, DD-PBE0, HISS, with the search for lower states, in our DFT code, 8 runs (160 atoms): 34 to 96 s each on one H200.", "HSE06 saddle search and single point, in our DFT code, 3 runs (160 atoms): 23 to 27 s each on one H200.", "r²SCAN relaxation and single point, in our DFT code, 4 runs (160 atoms): 143 to 179 s each on 8 vCPUs (AMD EPYC).", "HSE06 relaxation and single point, in our DFT code, 4 runs (160 atoms): 19 to 21 s each on one H200.", "the whole cell's rough r²SCAN force constants, by finite differences, in our DFT code, 6 runs (160 atoms): 145 to 153 s each on one H200.", "the whole cell's rough r²SCAN force constants, by finite differences, in our DFT code (160 atoms): 173 s on one H100.", "single points in r²SCAN, HSE06, DD-PBE0, HISS, with the search for lower states, in our DFT code, 2 runs (160 atoms): 45 s each on one H100."]}